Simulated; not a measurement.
{"formula": "Cs2Zr7CCl18", "space_group": "R-3", "property": "band gap", "method": {"name": "HSE06, without phonons or spin–orbit coupling", "program": "dft", "known_error": "We have no test on such magnets, and in our tests on 44 magnetic insulators of 3d metals HSE06 missed the measured gap by 0.7 eV on average."}, "notes": ["Whether the gap is direct is judged in the zone of the magnetic cell, which is twice as large as the crystal's primitive cell and folds its bands.", "The remaining notes are on the crystal's structure and ground state.", "r²SCAN+rVV10 can choose the wrong magnetic order, or give one to a crystal that really has none."], "caution": "The crystal's structure or ground state is in some doubt; see the notes after the results.", "structure": {"cell": {"a": 9.517, "c": 26.273}, "sites": [["Cs", "6c", 0, 0, 0.2767], ["Zr", "3a", 0, 0, 0], ["Zr", "18f", 0.0491, 0.2134, 0.5493], ["C", "3b", 0, 0, 0.5], ["Cl", "18f", 0.0339, 0.2341, 0.9432], ["Cl", "18f", 0.0424, 0.242, 0.1674], ["Cl", "18f", 0.0541, 0.2394, 0.3884]], "relaxed_in": "r²SCAN+rVV10", "starting_structure": "a guess, made by putting other elements into another crystal's structure, and relaxing or resizing it with learned potentials"}, "values": {"band_gap_eV": 0.67, "gap_type": "indirect", "least_direct_gap_eV": 0.73, "sizes_of_the_largest_moments_within_atomic_spheres_μB": {"Zr": 0.57}}, "ground_state": {"method": "r²SCAN+rVV10", "program": "dft", "energy_above_hull_meV_per_atom": 1, "band_gap_eV": 0.28, "magnetic_order": "antiferromagnetic", "kind_of_order_is_decided_in_this_method": false}, "notes_on_the_results": {"notes": ["The remaining notes are on the crystal's structure and ground state.", "In its magnetic order, a distortion strains the crystal by up to 0.3% and shifts atoms by up to 0.03 Å, which is averaged out in the structure that is given."]}, "run_times": {"this_property": ["HSE06 single point with band energies, 2 runs (56 atoms, 4 k-points, spin-polarised): 2.9 min (bands at 1 k-point) and 8.2 min (bands at 7 k-points) on 32 vCPUs (Intel Xeon)."]}}